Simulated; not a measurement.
{"subject": "Diffusion of H as an interstitial along the Σ9 (221)[1-10] symmetric tilt boundary of RuAl (CsCl type)", "series": ["Interstitials diffusing along the Σ9 (221)[1-10] symmetric tilt boundary of RuAl (CsCl type), in which the moving element changes", "Diffusion of H as an interstitial along grain boundaries of RuAl (CsCl type), in which the boundary changes"], "method": "Plane-wave PAW r²SCAN, at a cutoff of 510 eV, with no spin–orbit coupling, zero-point energy, tunnelling or entropy. The periodic cell has 144 sites and one defect, 8.9 Å from its images. Its size is fixed, as are the atoms at its second boundary, 12.2 Å away. The perfect crystal's cell has 128 sites, and meshes that are about as dense. A learned potential proposed the defect's forms and the hops between them, some of several atoms at once, within about 4.5 Å of the boundary. An optimiser of ours then relaxed on r²SCAN's forces the forms that might be lowest, and the forms and saddles of the lowest routes, aiming at 0.03 eV/Å, on 5 k-points and with a Gaussian smearing of 0.25 eV. Those runs had no spin. Hops in which atoms pass from site to site in a ring round the cell, or that take an antisite about half its width from the rest of the defect, were left out. Each relaxed hop was traced from end to end, in steps that move no atom by more than about 0.7 Å, so a short one may have no points but its ends and its top. No frequencies were calculated. Each energy is a single point on 30 k-points, with a search for lower electronic states, extrapolated from a smearing of 0.15 eV. There the program solves a few k-points and interpolates to the rest, and the search's trials take a coarser mesh. The other methods are such single points on r²SCAN's deciding structures, on 30 k-points, scaled to their own volume of RuAl: PBEsol (480 eV, lengths × 0.9975) and RPBE (480 eV, lengths × 1.0131). Lengths, charges and moments are r²SCAN's. A route is a chain of hops that carries H on without end, at least partly along the named direction, and its migration barrier is its highest point over that defect's lowest form. Each migration barrier counts from the lowest state in its own cell, so where the boundary binds the mover it can have a higher one than the crystal and still carry more.", "known_errors": "In random cases without a gap, a second search, twice as hard and on another potential, changed the easiest direction's value by 0.03 eV on average (2% of the mean value), and by over 0.1 eV in 4 of 32, and the other direction's by 0.02 eV on average (1% of the mean value), and by over 0.1 eV in 3 of 32. In tests, mostly of metals' grain boundaries, a new search in a cell of about twice the area changed the easiest direction's value by 0.15 eV on average (8% of the mean value), and by over 0.1 eV in 7 of 12, and the other direction's by 0.13 eV on average (6% of the mean value), and by over 0.1 eV in 3 of 11. One ordered boundary or interface at 0 K isn't a real one, which is more disordered and has many routes.", "lab_check": "Too few measurements could be compared to pass or fail our migration barriers in conducting compounds. The mean error of r²SCAN was 1.56 eV for 3 loosely measured activation energies of guests in films of TiN (205% of their size, with all of ours too high). Such measurements disagree widely, and a film may have open gaps between its grains.", "clean_boundary": {"method": "r²SCAN", "crystal": "CsCl type", "sigma": 9, "disorientation_deg": 38.94, "energy_J_m2": 1.582, "excess_volume_A": 0.28, "work_of_separation_J_m2": 3.98, "roomiest_hole_radius_A": 2.03, "roomiest_hole_radius_in_the_bulk_A": 1.67, "repeat_in_coincidence_cells": 1, "found_by": "A search of 1,009 trials on interatomic potentials, ranked by the learned PET-MAD, varied the grains' slide, the boundary's number of atoms and its repeat, at the crystal's composition. r²SCAN relaxed the lowest candidates, and this is the lowest of those that ended soundly, or the simplest that ties with it. Another form lies within 3% of its energy."}, "in_the_perfect_crystal": [{"defect": "H as an interstitial", "searched": {"PET-MAD": {"starts": 19, "forms": 1, "paths": 26}, "r²SCAN": {"forms": 1, "paths": 1, "further_tops_looked_at": 5}}, "forms": [{"form": "A", "H": {"neighbours_A": {"Ru": [1.67, 1.67], "Al": [1.84, 1.84]}, "next_atom_beyond_those_A": 2.61, "Voronoi_volume_A3": 7.5, "Bader_charge_e": -0.55}, "over_the_lowest_form_eV": {"r²SCAN": 0.0}}], "main_hops": [{"hop": 1, "between_forms": ["A", "A"], "atoms_that_move_A": [["H", 2.98]], "H_at_the_top": {"neighbours_A": {"Ru": [1.68, 2.09, 2.1], "Al": [1.77, 1.77]}, "next_atom_beyond_those_A": 2.53, "Voronoi_volume_A3": 7.5, "Bader_charge_e": -0.6}, "top_over_its_two_ends_eV": {"r²SCAN": [0.2, 0.2]}, "top_over_the_lowest_form_eV": {"r²SCAN": 0.2}}], "lowest_route_in_any_direction": {"hops_in_a_repeat": 1, "repeat_A": 2.98, "highest_hop": 1, "migration_barrier_eV": {"r²SCAN": 0.2, "PBEsol": 0.19, "RPBE": 0.19}}}], "at_the_boundary": [{"defect": "H as an interstitial", "searched": {"PET-MAD": {"starts": 88, "forms": 22, "paths": 462}, "r²SCAN": {"forms": 10, "paths": 8, "further_tops_looked_at": 22}}, "forms": [{"form": "A", "H": {"height_A": 1.2, "neighbours_A": {"Ru": [1.77, 1.79], "Al": [2.0, 2.13]}, "next_atom_beyond_those_A": 2.49, "Voronoi_volume_A3": 9.2, "Bader_charge_e": -0.37}, "over_the_lowest_form_eV": {"r²SCAN": 0.0}}, {"form": "B", "H": {"height_A": 1.79, "neighbours_A": {"Ru": [1.74, 1.75], "Al": [2.01]}, "next_atom_beyond_those_A": 2.35, "Voronoi_volume_A3": 9.6, "Bader_charge_e": -0.31}, "over_the_lowest_form_eV": {"r²SCAN": 0.04}}, {"form": "C", "H": {"height_A": 0.13, "neighbours_A": {"Ru": [1.76, 1.77, 1.85], "Al": [1.8]}, "next_atom_beyond_those_A": 2.77, "Voronoi_volume_A3": 9.3, "Bader_charge_e": -0.48}, "over_the_lowest_form_eV": {"r²SCAN": 0.24}}, {"form": "D", "H": {"height_A": 4.31, "neighbours_A": {"Ru": [1.69, 1.69], "Al": [1.9, 1.92]}, "next_atom_beyond_those_A": 2.46, "Voronoi_volume_A3": 7.8, "Bader_charge_e": -0.53}, "over_the_lowest_form_eV": {"r²SCAN": 0.38}}, {"form": "E", "H": {"height_A": 3.89, "neighbours_A": {"Ru": [1.67, 1.69], "Al": [1.89, 1.92]}, "next_atom_beyond_those_A": 2.48, "Voronoi_volume_A3": 7.8, "Bader_charge_e": -0.51}, "over_the_lowest_form_eV": {"r²SCAN": 0.39}}, {"form": "F", "H": {"height_A": 2.93, "neighbours_A": {"Ru": [1.67, 1.67], "Al": [1.83, 1.86]}, "next_atom_beyond_those_A": 2.55, "Voronoi_volume_A3": 7.5, "Bader_charge_e": -0.53}, "over_the_lowest_form_eV": {"r²SCAN": 0.51}}, {"form": "G", "H": {"height_A": 4.19, "neighbours_A": {"Ru": [1.66, 1.66], "Al": [1.82, 1.83]}, "next_atom_beyond_those_A": 2.64, "Voronoi_volume_A3": 7.5, "Bader_charge_e": -0.55}, "over_the_lowest_form_eV": {"r²SCAN": 0.52}}], "main_hops": [{"hop": 1, "between_forms": ["B", "A"], "atoms_that_move_A": [["H", 1.42]], "H_at_the_top": {"height_A": 1.55, "neighbours_A": {"Ru": [1.75, 2.02, 2.21, 2.39], "Al": [1.93, 2.27]}, "next_atom_beyond_those_A": 2.87, "Voronoi_volume_A3": 9.4, "Bader_charge_e": -0.35}, "top_over_its_two_ends_eV": {"r²SCAN": [0.04, 0.09]}, "top_over_the_lowest_form_eV": {"r²SCAN": 0.09}}, {"hop": 2, "between_forms": ["B", "C"], "atoms_that_move_A": [["H", 2.13]], "H_at_the_top": {"height_A": 0.42, "neighbours_A": {"Ru": [1.72, 1.72], "Al": [1.82]}, "next_atom_beyond_those_A": 2.2, "Voronoi_volume_A3": 9.6, "Bader_charge_e": -0.45}, "top_over_its_two_ends_eV": {"r²SCAN": [0.23, 0.03]}, "top_over_the_lowest_form_eV": {"r²SCAN": 0.27}}, {"hop": 3, "between_forms": ["C", "A"], "atoms_that_move_A": [["H", 1.87], ["Al", 1.1]], "H_at_the_top": {"height_A": 0.01, "neighbours_A": {"Ru": [1.75, 1.77, 1.77], "Al": [1.78]}, "next_atom_beyond_those_A": 2.64, "Voronoi_volume_A3": 8.5, "Bader_charge_e": -0.53}, "top_over_its_two_ends_eV": {"r²SCAN": [0.07, 0.32]}, "top_over_the_lowest_form_eV": {"r²SCAN": 0.32}}, {"hop": 4, "between_forms": ["C", "C"], "atoms_that_move_A": [["H", 1.26]], "H_at_the_top": {"height_A": 0.0, "neighbours_A": {"Ru": [1.69, 1.74, 1.74], "Al": [2.15, 2.16]}, "next_atom_beyond_those_A": 2.85, "Voronoi_volume_A3": 8.0, "Bader_charge_e": -0.48}, "top_over_its_two_ends_eV": {"r²SCAN": [0.18, 0.18]}, "top_over_the_lowest_form_eV": {"r²SCAN": 0.42}}, {"hop": 5, "between_forms": ["D", "E"], "atoms_that_move_A": [["H", 1.71]], "H_at_the_top": {"height_A": 4.12, "neighbours_A": {"Ru": [1.65, 2.15, 2.15], "Al": [1.81, 1.81]}, "next_atom_beyond_those_A": 2.78, "Voronoi_volume_A3": 8.1, "Bader_charge_e": -0.55}, "top_over_its_two_ends_eV": {"r²SCAN": [0.23, 0.22]}, "top_over_the_lowest_form_eV": {"r²SCAN": 0.6}}, {"hop": 6, "between_forms": ["F", "E"], "atoms_that_move_A": [["H", 2.15]], "H_at_the_top": {"height_A": 2.96, "neighbours_A": {"Ru": [1.66, 2.09, 2.11], "Al": [1.78, 1.79]}, "next_atom_beyond_those_A": 2.56, "Voronoi_volume_A3": 7.6, "Bader_charge_e": -0.57}, "top_over_its_two_ends_eV": {"r²SCAN": [0.15, 0.28]}, "top_over_the_lowest_form_eV": {"r²SCAN": 0.67}}, {"hop": 7, "between_forms": ["F", "G"], "atoms_that_move_A": [["H", 2.29]], "H_at_the_top": {"height_A": 3.72, "neighbours_A": {"Ru": [1.68, 2.01, 2.11], "Al": [1.77, 1.77]}, "next_atom_beyond_those_A": 2.58, "Voronoi_volume_A3": 7.4, "Bader_charge_e": -0.59}, "top_over_its_two_ends_eV": {"r²SCAN": [0.19, 0.18]}, "top_over_the_lowest_form_eV": {"r²SCAN": 0.7}}, {"hop": 8, "between_forms": ["G", "D"], "atoms_that_move_A": [["H", 1.83]], "H_at_the_top": {"height_A": 3.9, "neighbours_A": {"Ru": [1.68], "Al": [1.77, 1.77]}, "next_atom_beyond_those_A": 2.1, "Voronoi_volume_A3": 7.6, "Bader_charge_e": -0.59}, "top_over_its_two_ends_eV": {"r²SCAN": [0.2, 0.34]}, "top_over_the_lowest_form_eV": {"r²SCAN": 0.71}}], "lowest_route_along_[1-10]": {"hops_in_a_repeat": 4, "repeat_A": {"[1-10]": 4.22, "[11-4]": 0.0}, "highest_hop": 4, "migration_barrier_eV": {"r²SCAN": 0.42, "PBEsol": 0.4, "RPBE": 0.36}}, "lowest_route_along_[11-4]": {"hops_in_a_repeat": 4, "repeat_A": {"[1-10]": 2.11, "[11-4]": 6.33}, "highest_hop": 8, "migration_barrier_eV": {"r²SCAN": 0.71, "PBEsol": 0.68, "RPBE": 0.65}}}], "result": {"in the perfect crystal": {"migration_barrier_eV": {"r²SCAN": 0.2, "PBEsol": 0.19, "RPBE": 0.19}}, "along [1-10]": {"migration_barrier_eV": {"r²SCAN": 0.42, "PBEsol": 0.4, "RPBE": 0.36}}, "along [11-4]": {"migration_barrier_eV": {"r²SCAN": 0.71, "PBEsol": 0.68, "RPBE": 0.65}}, "segregation_energy_eV_negative_if_bound": {"r²SCAN": -0.44, "PBEsol": -0.44, "RPBE": -0.39}, "easiest_top_over_the_lowest_state_in_the_perfect_crystal_eV": {"r²SCAN": -0.02, "PBEsol": -0.03, "RPBE": -0.03}, "easiest_direction_less_the_perfect_crystal_eV": {"r²SCAN": 0.23, "PBEsol": 0.22, "RPBE": 0.17}, "agreement": "The methods agree on the sign. In r²SCAN, PBEsol and RPBE the migration barrier is higher along the boundary. They span 0.06 eV, or 26% of the largest.", "with_the_segregation_energy_counted": {"about": "That difference plus the segregation energy is the change in the activation energy of the flux that this defect carries, while it's dilute and in equilibrium with the perfect crystal. A strongly bound one soon fills its sites, and then gains less. Another defect may carry more.", "easiest_direction_less_the_perfect_crystal_eV": {"r²SCAN": -0.22, "PBEsol": -0.22, "RPBE": -0.23}, "agreement": "The methods agree on the sign. In r²SCAN, PBEsol and RPBE that flux has a lower activation energy along the boundary. They span 0.01 eV, or 4% of the largest."}, "log10_rates": {"about": "The common logarithm of (kT/h) exp(−E/kT), per second, with that migration barrier as E. The prefactor is assumed, and entropies and correlation are left out, so it may be off by a few powers of ten. It's for a defect that is already there.", "at_100_C": {"easiest direction": {"r²SCAN": 7.2, "PBEsol": 7.5, "RPBE": 8.0, "spread": 0.8}, "perfect crystal": {"r²SCAN": 10.2, "PBEsol": 10.3, "RPBE": 10.3, "spread": 0.1}}, "at_400_C": {"easiest direction": {"r²SCAN": 10.0, "PBEsol": 10.2, "RPBE": 10.5, "spread": 0.5}, "perfect crystal": {"r²SCAN": 11.6, "PBEsol": 11.7, "RPBE": 11.7, "spread": 0.1}}}}, "structures": {"of": "H as an interstitial, at the boundary, relaxed in r²SCAN", "cell_A": [[6.328, 6.328, 0.0], [-6.328, 6.328, 0.0], [0.0, 0.0, 24.4298]], "boundary_at_z_A": 12.21, "symbols": "Al Al Ru Ru Al Al Ru Al Al Ru Ru Al Al Ru Al Al Ru Ru Al Al Ru Ru Al Ru Al Ru Al Ru Al Ru Al Ru Al Ru Al Ru Al Ru Al Ru Al Al Ru Ru Al Ru Al Ru Al Ru Al Ru Al Ru Al Ru Al Ru Al Ru Al Ru Ru Al Ru Al Ru Al Ru Al Ru Al Ru Al Ru Al Ru Al Ru Al Ru Al Al Ru Ru Al Ru Al Ru Al Ru Al Ru Al Ru Al Ru Al Ru Al Ru Al Ru Ru Al Ru Al Ru Al Ru Al Ru Al Ru Al Ru Al Ru Al Ru Al Ru Al Al Ru Ru Al Ru Al Ru Al Ru Al Ru Al Ru Al Ru Al Ru Al Ru Al Ru H", "lowest_form_A": [[2.11, 9.14, 0.0], [2.11, 12.05, 0.0], [-0.0, 10.54, 0.0], [-0.0, 7.88, 1.26], [-0.0, 12.6, 1.67], [-0.0, 12.6, 22.76], [-0.0, 7.88, 23.16], [4.22, 2.82, 0.0], [4.22, 5.72, 0.0], [2.11, 4.21, 0.0], [2.11, 1.55, 1.26], [2.11, 6.27, 1.67], [2.11, 6.27, 22.76], [2.11, 1.55, 23.16], [6.33, 9.14, 0.0], [6.33, 12.05, 0.0], [4.22, 10.54, 0.0], [4.22, 7.88, 1.26], [4.22, 12.6, 1.67], [4.22, 12.6, 22.76], [4.22, 7.88, 23.16], [2.11, 11.23, 2.19], [-0.0, 9.95, 2.65], [2.11, 8.44, 2.94], [-0.0, 7.01, 3.68], [-0.0, 11.96, 4.16], [2.1, 10.52, 4.64], [-0.01, 9.14, 5.08], [2.1, 7.77, 5.55], [-0.01, 6.32, 6.1], [-0.01, 11.2, 6.65], [2.1, 9.83, 7.12], [-0.01, 8.46, 7.56], [2.1, 7.01, 8.05], [2.09, 11.96, 8.52], [-0.01, 10.53, 9.25], [2.1, 9.03, 9.56], [-0.0, 7.75, 10.02], [2.11, 6.39, 10.54], [2.12, 11.1, 10.95], [0.0, 9.84, 12.14], [0.0, 6.95, 12.22], [2.11, 8.45, 12.22], [2.12, 11.1, 13.5], [2.12, 6.37, 13.91], [0.01, 7.76, 14.41], [2.12, 9.02, 14.87], [0.02, 10.54, 15.16], [2.12, 11.98, 15.91], [2.12, 7.03, 16.39], [0.01, 8.47, 16.87], [2.12, 9.85, 17.32], [0.01, 11.22, 17.77], [0.0, 6.34, 18.33], [2.12, 7.78, 18.89], [0.01, 9.15, 19.34], [2.12, 10.52, 19.79], [0.0, 11.97, 20.27], [0.0, 7.02, 20.75], [2.11, 8.45, 21.5], [0.0, 9.95, 21.78], [2.11, 11.23, 22.24], [4.22, 4.9, 2.19], [2.11, 3.62, 2.65], [4.22, 2.12, 2.94], [2.1, 0.68, 3.68], [2.11, 5.64, 4.16], [4.21, 4.19, 4.64], [2.1, 2.82, 5.08], [4.21, 1.44, 5.55], [2.1, -0.0, 6.1], [2.1, 4.88, 6.65], [4.21, 3.5, 7.12], [2.1, 2.13, 7.56], [4.2, 0.69, 8.05], [4.21, 5.64, 8.54], [2.1, 4.22, 9.24], [4.21, 2.7, 9.56], [2.1, 1.4, 10.01], [4.23, 0.05, 10.55], [4.18, 4.77, 10.96], [2.14, 3.53, 12.73], [2.14, 0.57, 12.21], [4.21, 2.12, 12.21], [4.29, 4.81, 13.49], [4.22, 0.07, 13.89], [2.12, 1.42, 14.4], [4.21, 2.73, 14.88], [2.12, 4.24, 15.26], [4.23, 5.66, 15.9], [4.23, 0.7, 16.38], [2.12, 2.14, 16.87], [4.23, 3.52, 17.32], [2.12, 4.89, 17.8], [2.12, 0.01, 18.33], [4.23, 1.45, 18.88], [2.12, 2.82, 19.35], [4.22, 4.2, 19.79], [2.11, 5.64, 20.28], [2.11, 0.68, 20.75], [4.22, 2.12, 21.5], [2.11, 3.62, 21.78], [4.22, 4.91, 22.24], [6.33, 11.23, 2.18], [4.22, 9.95, 2.65], [6.32, 8.44, 2.93], [4.22, 7.01, 3.68], [4.21, 11.96, 4.16], [6.32, 10.52, 4.63], [4.21, 9.14, 5.08], [6.32, 7.77, 5.54], [4.21, 6.32, 6.1], [4.21, 11.21, 6.65], [6.32, 9.84, 7.1], [4.21, 8.46, 7.56], [6.32, 7.01, 8.04], [6.31, 11.97, 8.52], [4.2, 10.54, 9.26], [6.28, 9.04, 9.49], [4.22, 7.75, 10.02], [6.31, 6.35, 10.54], [6.34, 11.12, 10.94], [4.23, 9.83, 12.18], [4.22, 6.93, 12.21], [6.37, 8.45, 12.19], [6.29, 11.14, 13.48], [6.35, 6.4, 13.89], [4.24, 7.77, 14.4], [6.36, 9.06, 14.87], [4.22, 10.54, 15.16], [6.34, 11.98, 15.9], [6.34, 7.03, 16.38], [4.23, 8.47, 16.86], [6.34, 9.85, 17.32], [4.23, 11.22, 17.77], [4.23, 6.34, 18.33], [6.34, 7.78, 18.88], [4.22, 9.15, 19.34], [6.33, 10.52, 19.79], [4.22, 11.97, 20.27], [4.22, 7.02, 20.75], [6.33, 8.45, 21.5], [4.22, 9.95, 21.78], [6.33, 11.24, 22.24], [1.26, 2.63, 11.01]], "top_of_the_easiest_route_A": [[2.11, 9.14, 0.0], [2.11, 12.05, 0.0], [0.0, 10.54, 0.0], [0.0, 7.88, 1.26], [0.0, 12.6, 1.67], [0.0, 12.6, 22.76], [0.0, 7.88, 23.16], [4.22, 2.82, 0.0], [4.22, 5.72, 0.0], [2.11, 4.21, 0.0], [2.11, 1.55, 1.26], [2.11, 6.27, 1.67], [2.11, 6.27, 22.76], [2.11, 1.55, 23.16], [6.33, 9.14, 0.0], [6.33, 12.05, 0.0], [4.22, 10.54, 0.0], [4.22, 7.88, 1.26], [4.22, 12.6, 1.67], [4.22, 12.6, 22.76], [4.22, 7.88, 23.16], [2.11, 11.23, 2.18], [0.0, 9.95, 2.65], [2.11, 8.45, 2.93], [-0.0, 7.01, 3.68], [0.0, 11.96, 4.16], [2.11, 10.52, 4.64], [0.0, 9.15, 5.08], [2.11, 7.78, 5.54], [-0.0, 6.33, 6.1], [0.0, 11.21, 6.65], [2.11, 9.84, 7.11], [-0.0, 8.46, 7.56], [2.1, 7.02, 8.03], [2.11, 11.97, 8.53], [0.0, 10.54, 9.26], [2.11, 9.02, 9.55], [-0.01, 7.75, 10.02], [2.11, 6.38, 10.52], [2.08, 11.09, 10.94], [0.02, 9.81, 12.44], [0.02, 6.91, 12.21], [2.11, 8.44, 12.21], [2.13, 11.11, 13.49], [2.1, 6.4, 13.9], [-0.0, 7.75, 14.4], [2.1, 9.04, 14.88], [-0.0, 10.55, 15.2], [2.11, 11.97, 15.9], [2.1, 7.02, 16.39], [0.0, 8.47, 16.86], [2.11, 9.84, 17.32], [0.0, 11.21, 17.79], [0.0, 6.33, 18.33], [2.11, 7.78, 18.89], [0.0, 9.14, 19.35], [2.11, 10.52, 19.79], [0.0, 11.97, 20.27], [0.0, 7.01, 20.75], [2.11, 8.45, 21.5], [0.0, 9.95, 21.78], [2.11, 11.23, 22.24], [4.22, 4.9, 2.18], [2.11, 3.62, 2.65], [4.22, 2.12, 2.94], [2.11, 0.68, 3.68], [2.11, 5.64, 4.16], [4.22, 4.19, 4.64], [2.11, 2.82, 5.08], [4.22, 1.45, 5.55], [2.11, 0.0, 6.1], [2.11, 4.88, 6.64], [4.22, 3.51, 7.11], [2.11, 2.14, 7.56], [4.22, 0.69, 8.04], [4.22, 5.66, 8.49], [2.11, 4.22, 9.22], [4.21, 2.71, 9.55], [2.11, 1.42, 10.03], [4.21, 0.03, 10.53], [4.25, 4.84, 10.89], [2.09, 3.48, 11.99], [2.09, 0.58, 12.22], [4.22, 2.03, 12.22], [4.18, 4.84, 13.55], [4.23, 0.03, 13.9], [2.12, 1.42, 14.41], [4.23, 2.71, 14.89], [2.11, 4.21, 15.17], [4.22, 5.66, 15.94], [4.22, 0.69, 16.39], [2.11, 2.14, 16.87], [4.22, 3.51, 17.32], [2.11, 4.88, 17.78], [2.11, 0.0, 18.33], [4.22, 1.45, 18.88], [2.11, 2.82, 19.35], [4.22, 4.19, 19.79], [2.11, 5.64, 20.27], [2.11, 0.68, 20.75], [4.22, 2.12, 21.5], [2.11, 3.62, 21.78], [4.22, 4.9, 22.24], [6.33, 11.23, 2.18], [4.22, 9.95, 2.65], [6.33, 8.45, 2.94], [4.22, 7.01, 3.67], [4.22, 11.96, 4.16], [6.33, 10.52, 4.64], [4.22, 9.15, 5.08], [6.33, 7.78, 5.54], [4.22, 6.33, 6.09], [4.22, 11.21, 6.65], [6.33, 9.84, 7.11], [4.22, 8.46, 7.56], [6.33, 7.02, 8.04], [6.32, 11.97, 8.53], [4.21, 10.53, 9.26], [6.34, 9.04, 9.56], [4.22, 7.75, 10.02], [6.34, 6.4, 10.53], [6.31, 11.1, 10.94], [4.22, 9.85, 12.21], [4.22, 6.94, 12.22], [6.32, 8.44, 12.22], [6.36, 11.09, 13.49], [6.33, 6.38, 13.91], [4.22, 7.75, 14.41], [6.33, 9.02, 14.88], [4.22, 10.53, 15.17], [6.33, 11.97, 15.9], [6.34, 7.02, 16.4], [4.22, 8.46, 16.87], [6.33, 9.84, 17.32], [4.22, 11.21, 17.78], [4.22, 6.33, 18.34], [6.33, 7.78, 18.89], [4.22, 9.14, 19.35], [6.33, 10.52, 19.79], [4.22, 11.96, 20.27], [4.22, 7.01, 20.76], [6.33, 8.45, 21.5], [4.22, 9.95, 21.78], [6.33, 11.23, 22.24], [4.22, 3.72, 12.22]]}, "run_times": ["search for forms and paths on the learned potential PET-MAD (145 atoms): 2,301 s on 16 vCPUs (Intel Xeon).", "r²SCAN relaxations of forms, paths and saddles in the DFT code, 34 runs (129 to 145 atoms): 81 to 2,428 s each on 8 vCPUs (AMD EPYC, Intel Xeon).", "search for forms and paths on the learned potential PET-MAD, 12 runs (129 to 145 atoms): 3 to 1,702 s each on 8 vCPUs (AMD EPYC, Intel Xeon).", "r²SCAN single point, with a search for lower electronic states, in the DFT code, 18 runs (129 to 145 atoms): 40 to 58 s each on one H100.", "PBEsol stresses of the perfect crystal, for its lattice, in the DFT code (2 atoms): 5 s on 16 vCPUs (AMD EPYC).", "PBEsol single point, with a search for lower electronic states, in the DFT code, 8 runs (129 to 145 atoms): 22 to 34 s each on one H100.", "RPBE stresses of the perfect crystal, for its lattice, in the DFT code (2 atoms): 5 s on 16 vCPUs (AMD EPYC).", "RPBE single point, with a search for lower electronic states, in the DFT code, 8 runs (129 to 145 atoms): 21 to 28 s each on one H100.", "r²SCAN single point, with a search for lower electronic states, in the DFT code (128 atoms): 307 s on 16 vCPUs (AMD EPYC).", "PBEsol single point, with a search for lower electronic states, in the DFT code (128 atoms): 22 s on one H200.", "RPBE single point, with a search for lower electronic states, in the DFT code (128 atoms): 21 s on one H200."]}